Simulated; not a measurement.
{"formula": "Ba3In2Sb4", "space_group": "C2/c", "property": "band gap", "method": {"name": "HSE06, without phonons or spin–orbit coupling, but for the values that name the coupling", "program": "dft", "known_error": "In our tests on 27 semiconductors to which it gave under 1 eV, HSE06 missed the measured gap by 0.2 eV on average."}, "notes": ["HSE06's band edges were sought on its k-mesh, at points where the ground state's bands lie at or near their edges, and where its own levels pointed to a narrower gap. So a place that symmetry doesn't fix is usually taken from those bands, and is only rough.", "The change that spin–orbit coupling makes to the gap is from HSE06 made self-consistent with it.", "In our tests on 16 gaps under 4 eV, HSE06 with the coupling was 0.2 eV narrower than measured on average, and it can be 1 eV narrower in an ionic crystal.", "Coordinates of k are in the reciprocal axes of the conventional cell."], "values": {"band_gap_eV": 0.88, "gap_type": "indirect", "valence_top_at": "Γ", "conduction_bottom_at": "near k = (0.38, 0, −0.02)", "least_direct_gap_eV": 1.0, "least_direct_gap_at": "near k = (0.2, 0, −0.03)", "band_gap_with_spin_orbit_eV": 0.75, "least_direct_gap_with_spin_orbit_eV": 0.88}, "structure": {"cell": {"a": 15.212, "b": 11.864, "c": 7.591, "beta": 91.51}, "sites": [["Ba", "4e", 0, 0.0991, 0.25], ["Ba", "8f", 0.1233, 0.3745, 0.9688], ["In", "8f", 0.2041, 0.1225, 0.5821], ["Sb", "8f", 0.1126, 0.3277, 0.4734], ["Sb", "8f", 0.1547, 0.0901, 0.9358]], "relaxed_in": "r²SCAN+rVV10", "starting_structure": "a guess, made by putting other elements into another crystal's structure, and relaxing or resizing it with learned potentials"}, "ground_state": {"method": "r²SCAN+rVV10", "program": "dft", "energy_above_hull_meV_per_atom": 13, "band_gap_eV": 0.68, "band_gap_with_spin_orbit_eV": 0.57, "magnetic_order": "none"}, "notes_on_the_results": {"notes": ["At their nearest, the two edges' k-points lie 0.16 Å⁻¹ apart."]}, "run_times": {"this_property": ["HSE06 single point with band energies (18 atoms, 16 k-points, bands at 2 k-points): 36 s on 32 vCPUs (AMD EPYC).", "HSE06 single point with band energies (18 atoms, 9 k-points, bands at 3 k-points): 22 s on 16 vCPUs (AMD EPYC).", "HSE06+SOC single point with band energies (18 atoms, 9 k-points, bands at 3 k-points): 2.3 min on 32 vCPUs (AMD EPYC).", "Together these used 98 vCPU-minutes."]}}